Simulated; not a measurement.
{"formula": "CaAu6Sn2", "space_group": "P4/mmm", "property": "Bader charges", "method": {"name": "r²SCAN, with Bader's analysis of the density", "program": "our DFT code", "known_error": "In our tests on over 100 crystals, our DFT code's and VASP's mean charges of an element differed by 0.01 e in the median, and by about 0.3 e at most, in perchlorates, where our DFT code's match a calculation with all the electrons."}, "notes": ["Sites are numbered by element in the order of the structure's list, and are given only where an element's atoms differ by 0.05 e or more.", "A Bader charge is not an oxidation state: in a salt it's usually smaller, and in an alloy it also counts how the atoms share the space.", "Our own script averages the atoms' charges, and gives any maximum of the density on a bond between two like atoms of a non-metal or metalloid to those atoms.", "Electrons between the atoms, as in an electride, count as an atom's unless the density has a maximum there.", "The values leave out spin–orbit coupling."], "structure": {"cell": {"a": 4.734, "c": 8.676}, "sites": [["Ca", "1a", 0, 0, 0], ["Au", "1b", 0, 0, 0.5], ["Au", "1d", 0.5, 0.5, 0.5], ["Au", "4i", 0, 0.5, 0.3095], ["Sn", "2h", 0.5, 0.5, 0.1598]], "relaxed_in": "r²SCAN", "starting_structure": "a guess, made by putting other elements into a known structure and scaling its cell"}, "values": {"mean_charges_e": {"Ca": 1.5, "Au": -0.35, "Sn": 0.29}, "charges_of_unlike_sites_e": {"Au1": -0.09, "Au2": -0.15, "Au3": -0.46}, "mean_basin_volumes_Å3": {"Ca": 16.2, "Au": 21.8, "Sn": 23.8}}, "ground_state": {"method": "r²SCAN", "program": "our DFT code", "energy_above_hull_meV_per_atom": 122, "magnetic_order": "none"}, "run_times": {"this_property": ["Our DFT code, r²SCAN single point with Bader charges (9 atoms, 486 k-points): 23 s on 4 vCPUs (AMD EPYC)."]}}